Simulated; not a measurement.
{"reaction": "Rh(MeCp)(chd) + CH3OH → Rh(CH3O)(chd) + MeCpH", "what": "Protolysis in the gas: the CH3O of CH3OH takes the place of MeCp on Rh, and that leaves with its H.", "abbreviations": {"MeCpH": "1-methylcyclopentadiene, C6H8", "MeCp": "methylcyclopentadienyl, C6H7", "chd": "1,3-cyclohexadiene, C6H8"}, "about": "One reaction of two uncharged molecules in the gas. The first is a precursor for atomic layer or chemical vapour deposition, a fragment of one or the product of its earlier exchanges, and the other a co-reactant, etchant, by-product or radical that it may meet. Such reactions run where doses overlap, and are only analogues of those on a surface. The reaction was listed by rule, so the same pair may react faster in another way, and its molecules may never have been made. Each is taken as a monomer, though some, such as BH3 and many of Al's, dimerise. Formulas show which atoms are joined, and no multiple bonds.", "method": {"program": "PySCF 2.15.1, in Gaussian basis sets with density fitting. Elements beyond Kr have scalar-relativistic core potentials, and lighter ones no relativity.", "search": "The learned potential OrbMol-v2 searched each molecule's shapes, conformers and spins. It sought the path from random guesses with the bonds half made, and by drawing the free molecules together, and followed each saddle down on both sides. Isomers of one complex are taken to interconvert freely.", "structures": "The lowest few forms of each molecule and the lowest path's saddles were relaxed in ωB97X-D3(BJ), in def2-TZVP with def2-SVP on C and H. So were that path's intermediates, and the reactants' complex and the deepest one where the potential binds them by over 34 kJ/mol, in one whole spin. That functional also gave the harmonic vibrations (by finite differences), the dipoles, the Mayer bond orders and the Hirshfeld charges, whose free atoms are spherical, spin-restricted Hartree–Fock ones.", "energies": "Single points on those structures in def2-TZVPD, with no counterpoise correction. ωB97M-V is the main method, and each molecule has the spin that is lowest in it. Open shells are unrestricted, and so is a singlet saddle, pair's complex or molecule with a partly filled d shell, where ωB97X-D3(BJ) finds that lower. Those states were tested for stability only in that functional, from which the others start. The d⁰ molecules of Cr, Ru and Os were tested too, unless a doubt says otherwise, but are taken as open shells only where all four functionals prefer that by 8 kJ/mol or more, since exact exchange favours it. Other singlet molecules are restricted and untested. r²SCAN has no exact exchange, and usually puts barriers too low. Spin–orbit coupling is left out, but for the levels of free O, OH and halogen atoms, which are from separate first-order PBE0 runs in our DFT code.", "thermal_terms": "Ideal gases at 1 bar, of rigid rotors with unscaled harmonic vibrations, each in one conformer. The entropy of modes under about 100 cm⁻¹ is damped by Grimme's formula. All the methods share these terms.", "rates": "Transition-state theory from the free reactants over each saddle, with Eckart's tunnelling. That is in series with their meeting, as hard spheres 5 Å across, and with the products' parting, by detailed balance with such a meeting (or for a single product, with its falling apart at kT/h). They're forward rates, in the limit of high pressure, with any complex in a steady state. An error of 10 kJ/mol changes one eightfold at 300 °C. The shared entropies' error can be tenfold too, and isn't in the spread."}, "known_errors": ["Against measurements on small molecules, ωB97M-V missed three of our five marks. Its reaction enthalpies are off by 7 kJ/mol on average (8%) in 27 cases with no transition metal, which passed, and by 20 (24%) in 14 with one, which missed. Its 16 rates of abstraction are off threefold on average, which passed. Its 12 other rates are off twentyfold, and their changes between like cases by 106%, which missed. The worst are its only two of transition metals: Ti(NMe2)4 with NH3 is ten million times too slow, for no known reason, and Fe(CO)4 with H2, which changes spin, 20,000 times too fast. Its 20 activation energies are off by 7 kJ/mol (42%), which missed. In that order CCSD(T), which lacks that Ti case, is off by 6%, 16%, elevenfold, eightfold and 21%. Four more cases have no calculated rate. Nearly all the rates are of silanes and germanes, and none is of Mo, W, Ru, Rh or Ir, nor of an exchange between centres, a silylation, an addition to an oxo or a transfer of O.", "In 47 random cases with a rate, most of them small, a separate search from other random starts gave one over ten times higher in 1 (2%), by 300,000 times, and over ten times lower in 2.", "DFT refines only the potential's lowest saddle for a stage, unless that fails. "], "molecules": {"Rh(MeCp)(chd)": {"spin": "singlet", "reacting_bonds": ["Rh–C 2.20 Å, order 0.40; summed over that group's 5 donor atoms, 1.85"], "charges_e": ["Rh +0.33"], "dipole_D": 0.48, "symmetry_number": 1}, "CH3OH": {"spin": "singlet", "reacting_bonds": ["H–O 0.96 Å, order 0.98"], "dipole_D": 1.78, "symmetry_number": 1}, "Rh(CH3O)(chd)": {"spin": "singlet", "reacting_bonds": ["Rh–O 1.89 Å, order 0.70"], "charges_e": ["Rh +0.37"], "dipole_D": 2.86, "symmetry_number": 1}, "MeCpH": {"spin": "singlet", "reacting_bonds": ["H–C 1.11 Å, order 0.92"], "dipole_D": 0.74, "symmetry_number": 1}}, "reaction_enthalpy_at_298_K_kJ_mol": {"ωB97M-V": 180.7, "PW6B95-D3(BJ)": 176.0, "PBE0-D3(BJ)": 173.6, "r²SCAN-D4": 157.8, "range": "22.9 kJ/mol, 13% of their mean size", "signs": "agree"}, "of_which_zero_point_kJ_mol": -3.4, "reaction_entropy_at_298_K_J_mol_K": 31.2, "ωB97M-V_reaction_free_energy_at_1_bar_kJ_mol": {"100 °C": 169.4, "200 °C": 166.9, "300 °C": 164.6, "400 °C": 162.4}, "paths": [{"whole_spin": "singlet", "tries": 160, "path": "The lowest found. A lower one may exist.", "stages": [{"saddle_between": "the reactants' complex and the products' complex, by descents on the potential, whose saddle is like this one", "imaginary_mode_cm-1": "1185i", "enthalpy_over_the_free_reactants_at_298_K_kJ_mol": {"ωB97M-V": 134.2, "PW6B95-D3(BJ)": 138.1, "PBE0-D3(BJ)": 122.8, "r²SCAN-D4": 102.9, "range": "35.2 kJ/mol, 28% of their mean size", "signs": "agree"}, "of_which_zero_point_kJ_mol": -11.8, "entropy_at_298_K_J_mol_K": -148.7, "parting": ["Rh–C 2.34 Å, order 0.38; summed over that group's 5 donor atoms, 0.79", "H–O 1.28 Å, order 0.34"], "forming": ["Rh–O 2.03 Å, order 0.36", "H–C 1.33 Å, order 0.55"], "charge_on_the_first_reactants_atoms_e": 0.1, "structure_Å": "Rh 0.00 0.00 0.00; C 2.13 -2.33 -3.50; H 2.29 -3.09 -2.72; H 3.10 -1.87 -3.74; H 1.77 -2.86 -4.40; C 1.14 -1.30 -3.04; C 1.40 0.00 -2.71; H 2.38 0.49 -2.76; C 0.18 0.63 -2.24; H 0.03 1.70 -2.13; C -0.84 -0.33 -2.29; H -1.91 -0.14 -2.15; C -0.26 -1.60 -2.72; H -0.84 -2.37 -3.24; C 0.21 1.94 0.70; H 0.82 2.66 0.16; C 0.80 1.02 1.64; H 1.88 1.00 1.79; C -0.06 0.01 2.14; H 0.41 -0.81 2.68; C -1.51 0.28 2.49; H -2.06 -0.67 2.47; H -1.58 0.65 3.53; C -2.14 1.29 1.51; H -2.48 2.20 2.03; H -3.04 0.86 1.03; C -1.16 1.67 0.41; H -1.59 2.20 -0.44; C -0.14 -3.01 0.65; H -0.03 -4.00 0.17; H 0.50 -3.01 1.55; H -1.19 -2.91 0.98; O 0.24 -2.01 -0.25; H -0.03 -2.08 -1.50"}], "lowest_complexes_found": [{"what": "the products' complex", "enthalpy_over_the_free_reactants_at_298_K_kJ_mol": {"ωB97M-V": 93.9, "PW6B95-D3(BJ)": 98.2, "PBE0-D3(BJ)": 91.2, "r²SCAN-D4": 67.8, "range": "30.4 kJ/mol, 35% of their mean size", "signs": "agree"}, "entropy_at_298_K_J_mol_K": -162.1, "parting": ["Rh–C 2.23 Å, order 0.47; summed over that group's 5 donor atoms, 0.98", "H–O 4.48 Å, order 0.00"], "forming": ["Rh–O 1.96 Å, order 0.62", "H–C 1.10 Å, order 0.92"], "charge_on_the_first_reactants_atoms_e": 0.29}]}], "rates": {"°C": [100, 200, 300, 400], "log10_rate_constant_cm3_per_molecule_and_s": {"ωB97M-V": [-33.5, -29.1, -26.4, -24.5], "PW6B95-D3(BJ)": [-33.7, -29.5, -26.8, -24.8], "PBE0-D3(BJ)": [-32.3, -27.9, -25.4, -23.6], "r²SCAN-D4": [-30.1, -25.8, -23.6, -22.1], "range": [3.6, 3.7, 3.2, 2.7]}, "ωB97M-V_log10_chance_per_collision": [-24.1, -19.8, -17.1, -15.3], "ωB97M-V_limited_at_300_°C_by": "a saddle", "ωB97M-V_tunnelling_factor_at_the_highest_saddle": [1.0, 1.0, 1.0, 1.0]}, "run_times": ["search over shapes, conformers and spins, with the learned potential OrbMol-v2 (28 atoms): 198 s on 16 vCPUs (AMD EPYC).", "ωB97X-D3(BJ) relaxations and vibrations, and single points in four functionals, in PySCF, 2 runs (20 to 28 atoms): 1,893 to 5,480 s each on 8 vCPUs (AMD EPYC).", "search over shapes, conformers and spins, with the learned potential OrbMol-v2, 3 runs (6 to 20 atoms): 12 to 115 s each on 4 vCPUs (AMD EPYC).", "ωB97X-D3(BJ) relaxations and vibrations, and single points in four functionals, in PySCF, 2 runs (6 to 14 atoms): 31 to 354 s each on 4 vCPUs (AMD EPYC).", "search for a reaction's path, with the learned potential OrbMol-v2, 2 runs (34 atoms): 2,084 to 2,834 s each on 16 vCPUs (AMD EPYC).", "ωB97X-D3(BJ) saddle search and vibrations, and single points in four functionals, in PySCF (34 atoms): 4,366 s on 16 vCPUs (AMD EPYC).", "ωB97X-D3(BJ) relaxation of a complex, its vibrations, and single points in four functionals, in PySCF (34 atoms): 4,957 s on 16 vCPUs (AMD EPYC)."]}